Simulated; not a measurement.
{"reaction": "PtH(CH3)(CO)2 + AlH3 → PtH2(CO)2 + AlH2(CH3)", "what": "Exchange of ligands in the gas: CH3 on Pt changes places with H on the Al of AlH3.", "about": "One reaction of two uncharged molecules in the gas. The first is a precursor for atomic layer or chemical vapour deposition, a fragment of one or the product of its earlier exchanges, and the other a co-reactant, etchant, by-product or radical that it may meet. Such reactions run where doses overlap, and are only analogues of those on a surface. The reaction was listed by rule, so the same pair may react faster in another way, and its molecules may never have been made. Each is taken as a monomer, though some, such as BH3 and many of Al's, dimerise. Formulas show which atoms are joined, and no multiple bonds.", "method": {"program": "PySCF 2.15.1, in Gaussian basis sets with density fitting. Elements beyond Kr have scalar-relativistic core potentials, and lighter ones no relativity.", "search": "The learned potential OrbMol-v2 searched each molecule's shapes, conformers and spins. It sought the path from random guesses with the bonds half made, and by drawing the free molecules together, and followed each saddle down on both sides. Isomers of one complex are taken to interconvert freely.", "structures": "The lowest few forms of each molecule and the lowest path's saddles were relaxed in ωB97X-D3(BJ), in def2-TZVP with def2-SVP on C and H. So were that path's intermediates, and the reactants' complex and the deepest one where the potential binds them by over 34 kJ/mol, in one whole spin. That functional also gave the harmonic vibrations (by finite differences), the dipoles, the Mayer bond orders and the Hirshfeld charges, whose free atoms are spherical, spin-restricted Hartree–Fock ones.", "energies": "Single points on those structures in def2-TZVPD, with no counterpoise correction. ωB97M-V is the main method, and each molecule has the spin that is lowest in it. Open shells are unrestricted, and so is a singlet saddle, pair's complex or molecule with a partly filled d shell, where ωB97X-D3(BJ) finds that lower. Those states were tested for stability only in that functional, from which the others start. The d⁰ molecules of Cr, Ru and Os were tested too, unless a doubt says otherwise, but are taken as open shells only where all four functionals prefer that by 8 kJ/mol or more, since exact exchange favours it. Other singlet molecules are restricted and untested. r²SCAN has no exact exchange, and usually puts barriers too low. Spin–orbit coupling is left out, but for the levels of free O, OH and halogen atoms, which are from separate first-order PBE0 runs in our DFT code.", "CCSD(T)": "On restricted Hartree–Fock orbitals with a frozen core, in def2-TZVPP, plus MP2's change on going to def2-QZVPP. It isn't extrapolated to a complete basis. Transition metals' outer s and p shells, and the d shells of Ga to Br and In to I, are correlated in these valence bases with no counterpoise correction, which overbinds their saddles and complexes (by up to 26 kJ/mol, or 39%, in a few tests in MP2).", "thermal_terms": "Ideal gases at 1 bar, of rigid rotors with unscaled harmonic vibrations, each in one conformer. The entropy of modes under about 100 cm⁻¹ is damped by Grimme's formula. All the methods share these terms."}, "known_errors": ["Against measurements on small molecules, ωB97M-V missed three of our five marks. Its reaction enthalpies are off by 7 kJ/mol on average (8%) in 27 cases with no transition metal, which passed, and by 20 (24%) in 14 with one, which missed. Its 16 rates of abstraction are off threefold on average, which passed. Its 12 other rates are off twentyfold, and their changes between like cases by 106%, which missed. The worst are its only two of transition metals: Ti(NMe2)4 with NH3 is ten million times too slow, for no known reason, and Fe(CO)4 with H2, which changes spin, 20,000 times too fast. Its 20 activation energies are off by 7 kJ/mol (42%), which missed. In that order CCSD(T), which lacks that Ti case, is off by 6%, 16%, elevenfold, eightfold and 21%. Four more cases have no calculated rate. Nearly all the rates are of silanes and germanes, and none is of Mo, W, Ru, Rh or Ir, nor of an exchange between centres, a silylation, an addition to an oxo or a transfer of O.", "In 47 random cases with a rate, most of them small, a separate search from other random starts gave one over ten times higher in 1 (2%), by 300,000 times, and over ten times lower in 2.", "DFT refines only the potential's lowest saddle for a stage, unless that fails. "], "molecules": {"PtH(CH3)(CO)2": {"spin": "singlet", "reacting_bonds": ["Pt–C 2.09 Å, order 0.86"], "charges_e": ["Pt +0.19"], "dipole_D": 1.66, "symmetry_number": 1}, "AlH3": {"spin": "singlet", "reacting_bonds": ["Al–H 1.59 Å, order 0.95"], "charges_e": ["Al +0.49"], "dipole_D": 0.0, "symmetry_number": 6}, "PtH2(CO)2": {"spin": "singlet", "reacting_bonds": ["Pt–H 1.60 Å, order 0.85"], "charges_e": ["Pt +0.11"], "dipole_D": 2.02, "symmetry_number": 2}, "AlH2(CH3)": {"spin": "singlet", "reacting_bonds": ["Al–C 1.95 Å, order 1.07"], "charges_e": ["Al +0.52"], "dipole_D": 0.82, "symmetry_number": 2}}, "reaction_enthalpy_at_298_K_kJ_mol": {"ωB97M-V": -55.2, "PW6B95-D3(BJ)": -52.3, "PBE0-D3(BJ)": -53.1, "r²SCAN-D4": -53.7, "CCSD(T)": -47.2, "range": "8.0 kJ/mol, 15% of their mean size", "signs": "agree"}, "of_which_zero_point_kJ_mol": 0.6, "reaction_entropy_at_298_K_J_mol_K": 20.4, "ωB97M-V_reaction_free_energy_at_1_bar_kJ_mol": {"100 °C": -63.0, "200 °C": -65.2, "300 °C": -67.5, "400 °C": -69.9}, "paths": [{"whole_spin": "singlet", "tries": 192, "path": "The lowest found, which DFT didn't confirm whole, so it has no rate. A lower one may exist.", "stages": [{"no_saddle_in_DFT": "The potential has one between the reactants' complex and the products' complex. DFT converged no saddle from it.", "electronic_energy_of_the_potentials_saddle_over_the_free_reactants_kJ_mol": {"ωB97M-V": -52.2, "PW6B95-D3(BJ)": -52.1, "PBE0-D3(BJ)": -59.3, "r²SCAN-D4": -60.8, "range": "8.7 kJ/mol, 16% of their mean size", "signs": "agree"}}], "lowest_complexes_found": [{"what": "the products' complex", "enthalpy_over_the_free_reactants_at_298_K_kJ_mol": {"ωB97M-V": -123.1, "PW6B95-D3(BJ)": -119.6, "PBE0-D3(BJ)": -132.2, "r²SCAN-D4": -134.3, "range": "14.7 kJ/mol, 12% of their mean size", "signs": "agree"}, "entropy_at_298_K_J_mol_K": -151.8, "parting": ["Pt–C 3.91 Å, order 0.00", "Al–H 1.85 Å, order 0.41"], "forming": ["Pt–H 1.75 Å, order 0.48", "Al–C 1.95 Å, order 1.10"], "other_bonds_between_the_two": ["Pt–Al 2.52 Å, order 0.38", "Pt–H 1.75 Å, order 0.48"], "charge_on_the_first_reactants_atoms_e": 0.05}, {"what": "the reactants' complex", "enthalpy_over_the_free_reactants_at_298_K_kJ_mol": {"ωB97M-V": -45.6, "PW6B95-D3(BJ)": -47.0, "PBE0-D3(BJ)": -47.0, "r²SCAN-D4": -47.1, "range": "1.5 kJ/mol, 3% of their mean size", "signs": "agree"}, "entropy_at_298_K_J_mol_K": -125.1, "parting": ["Pt–C 2.08 Å, order 0.84", "Al–H 1.60 Å, order 0.90"], "forming": ["Pt–H 3.11 Å, order 0.04", "Al–C 3.19 Å, order 0.07"], "other_bonds_between_the_two": ["Pt–Al 2.65 Å, order 0.43"], "charge_on_the_first_reactants_atoms_e": 0.31}]}], "run_times": ["search over shapes, conformers and spins, with the learned potential OrbMol-v2, 4 runs (4 to 10 atoms): 13 to 31 s each on 4 vCPUs (AMD EPYC, Intel Xeon).", "ωB97X-D3(BJ) relaxations and vibrations, and single points in four functionals, in PySCF (10 atoms): 398 s on 8 vCPUs (Intel Xeon).", "ωB97X-D3(BJ) relaxations and vibrations, and single points in four functionals, in PySCF, 2 runs (4 to 7 atoms): 15 to 45 s each on 4 vCPUs (AMD EPYC).", "ωB97X-D3(BJ) relaxations and vibrations, and single points in four functionals, in PySCF (7 atoms): 973 s on 16 vCPUs (AMD EPYC).", "search for a reaction's path, with the learned potential OrbMol-v2, 2 runs (14 atoms): 368 to 672 s each on 16 vCPUs (AMD EPYC).", "ωB97X-D3(BJ) saddle search and vibrations, and single points in four functionals, in PySCF (14 atoms): 6,763 s on 8 vCPUs (AMD EPYC).", "ωB97X-D3(BJ) relaxation of a complex, its vibrations, and single points in four functionals, in PySCF, 2 runs (14 atoms): 1,008 to 1,127 s each on 8 vCPUs (AMD EPYC).", "CCSD(T) in a triple-zeta basis, and MP2 in that and a quadruple-zeta one, in PySCF (10 atoms): 626 s on 16 vCPUs (AMD EPYC).", "CCSD(T) in a triple-zeta basis, and MP2 in that and a quadruple-zeta one, in PySCF, 2 runs (4 to 7 atoms): 7 to 32 s each on 4 vCPUs (AMD EPYC).", "CCSD(T) in a triple-zeta basis, and MP2 in that and a quadruple-zeta one, in PySCF (7 atoms): 341 s on 8 vCPUs (AMD EPYC)."]}